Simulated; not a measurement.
{"formula": "Sr3MgSiN4", "space_group": "Pnna", "property": "effective masses", "method": {"name": "r²SCAN without spin–orbit coupling or phonons, as the bare bands' conductivity masses, averaged over each edge's carriers at 300 K", "program": "The DFT code and BoltzTraP2 26.3.1", "known_error": "In our tests against HSE06 with spin–orbit coupling, r²SCAN's mean masses were 8% off for the electrons of 12 semiconductors and 13% off for the holes of nine, which were mostly too light."}, "notes": ["A carrier's mass is the harmonic mean over directions.", "The distance to the next band is the least at one k-point, among the states within 0.1 eV of the edge.", "Coordinates of k are in the reciprocal axes of the conventional cell.", "The remaining notes are on the crystal's structure and ground state.", "The gap in r²SCAN is typically 20 to 30% too narrow, by our tests."], "caution": "Some of these results are doubtful; see the notes after them.", "structure": {"cell": {"a": 5.839, "b": 10.188, "c": 9.593}, "sites": [["Sr", "4c", 0.25, 0, 0.0898], ["Sr", "8e", 0.1113, 0.1526, 0.4082], ["Mg", "4d", 0.6587, 0.25, 0.25], ["Si", "4c", 0.25, 0, 0.7664], ["N", "8e", 0.0289, 0.0793, 0.6649], ["N", "8e", 0.1221, 0.6284, 0.6353]], "relaxed_in": "r²SCAN", "starting_structure": "a guess, made by putting other elements into another crystal's structure, and relaxing or resizing it with learned potentials"}, "values": {"electron_mass_mₑ": 0.42, "electron_masses_by_direction_mₑ": {"along b": 0.35, "along c": 0.45, "along a": 0.49}, "electron_density_of_states_mass_mₑ": 0.41, "effective_density_of_conduction_states_at_300_K_per_cm3": 6.6e+18, "conduction_bottom_at": "Γ", "distance_to_the_next_conduction_band_eV": 0.48, "hole_mass_mₑ": 2.5, "hole_masses_by_direction_mₑ": {"along c": 1.7, "along a": 2.6, "along b": 4.3}, "hole_density_of_states_mass_mₑ": 5.4, "effective_density_of_valence_states_at_300_K_per_cm3": 3.2e+20, "valence_top_at": "zone-boundary point k = (0, 0, 0.5)", "distance_to_the_next_valence_band_eV": 0.0}, "ground_state": {"method": "r²SCAN", "program": "dft", "energy_above_hull_meV_per_atom": 0, "magnetic_order": "none"}, "notes_on_the_results": {"notes": ["The valence band comes within 0.02 eV of its top at Γ too.", "Two bands meet at the valence top.", "HSE06 puts a band edge in another valley, so the masses may differ from these."]}, "run_times": {"this_property": ["r²SCAN single point with band energies, 6 runs (36 atoms, 16 k-points): from 15 s (bands at 24 k-points) to 74 s (bands at 320 k-points) on 16 vCPUs (AMD EPYC), summing to 4.4 min.", "r²SCAN single point with band energies (36 atoms, 16 k-points, bands at 1 k-point): 22 s on 4 vCPUs (AMD EPYC).", "BoltzTraP2, band interpolation and Boltzmann transport (36 atoms, 8 bands, 445 irreducible k-points): 8 s on 4 vCPUs (AMD EPYC).", "Together these used 72 vCPU-minutes."]}}